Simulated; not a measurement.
{"property": "local vibrational modes of a defect", "host": "hafnon, HfSiO₄", "formula": "HfSiO4", "defect": "F on a site of O paired with an interstitial H", "symbol": "F_O–H_i", "charge": "0", "space_group_of_the_host": "I4_1/amd", "series": ["Local modes of an interstitial H paired with another defect, in hafnon, HfSiO₄", "Local modes of F_O–H_i in hafnon, HfSiO₄, by charge", "Local modes of F_O–H_i(0) across hosts"], "method": "Every value is calculated by DFT, and not measured, in the plane-wave PAW program VASP 6.6.1, and is in the meta-GGA r²SCAN unless it's under another method's name. The cell has 180 sites, on the lattice of r²SCAN in our DFT code, with one mean-value k-point, a cutoff of 500 eV and the PAW files F_GW_new, H_GW, Hf_sv_GW, O_GW_new and Si. Each run began with a rough one in PBEsol. The form and spin that it starts from were the lowest at this charge in HSE06, in a search of many sites, shapes and spins in our DFT code, on an earlier build, in which this charge is stable for some Fermi levels. That leaves out states whose carrier spreads into the host's bands. Such a search misses a lower form in about 4% of cases. r²SCAN relaxed that start, and moved each light atom (H#1 and F#2) by ±0.02 Å along three axes. The other force constants began as the perfect supercell's in r²SCAN, with guessed springs for new bonds. Those that a local mode needs were then calculated, by further moves along it, until at least 95% of it lay along calculated moves. That analysis is by our own code. To compare methods, r²SCAN, the screened hybrid HSE06 and the GGAs PBEsol and RPBE were each set to relax the defect in a cell of 96 sites with one k-point, and to move it there along the highest of those modes, up to three (only the highest of a degenerate set), allowing for a small change in their shape. All keep that one lattice. Each method's own would change its values. A stretch's anharmonic levels solve Schrödinger's equation on r²SCAN's curve along that mode alone. That leaves out its coupling to bends, rotation and the neighbours' own motion, which matters most for H between two atoms or in a strong hydrogen bond. There is no dispersion term, spin–orbit coupling, temperature or zero-point expansion of the lattice.", "lab_check": "For modes of H, r²SCAN passed a check against 43 measured lines, mostly stretches, in Si, Ge, III–V and II–VI compounds and oxides. Taking the anharmonic fundamental where one is given, it was 3.3% off on average and 12% at worst, and its changes between defects in one host were 15% off, with the right sign in all 61 that were over 3%. Ten of those stretches have only a harmonic value, which was 5% too high on average. With the same anharmonic shifts, HSE06 was about 4% off (mostly too high), PBEsol 6% (mostly too low) and RPBE 3%. For modes of heavier atoms, r²SCAN passed a check against 45 measured lines in semiconductors, with none in an oxide. It found no mode for one. Its harmonic values of the rest were 2.0% off on average and 9% at worst, and its changes between defects in one host were 8% off, with the right sign in 269 of the 270 that were over 3%. HSE06 was about 2% off, and PBEsol and RPBE 3 to 4% too low. Over both H and heavier atoms, 45 isotope shifts were 4.6% off. Most of the measured lines were read in abstracts, reviews and tables, and no mode in a gap of the host's bands was among them.", "known_error": "Most defects' modes in such crystals differ by under 3% between this cell and a smaller one. But among those for which the smaller was given up, as here, they differed by up to 15%, and no cell larger than this one was tried. Harder PAW files at 950 eV changed 115 defects' modes by 0.5% on average and 7% at most. Moving every atom changed three defects' by at most 0.2%. A mode near a band's edge can count as local in one cell and not in another, and one can be missed if it's weakly localised, above all in a gap, or if it lies mostly on a displaced neighbour. Under 1,000 cm⁻¹ HSE06's values, which come from its forces, are now and then rough. ", "definitions": "A local mode here lies outside the perfect crystal's phonon bands (over 1% above their top, or in a gap and 2.5% clear of them), and has at least 30% of its kinetic energy on the light atoms and their neighbours. The defect's other atoms may have modes of their own, which are given apart, and only where they were calculated and lie over 2% above the bands. The point group is that of the atoms within about 3 Å of the defect, to 0.05 Å. Modes that it makes degenerate are given as one, at their mean, since the cell's shape and its k-points can split them, and can lower the point group too. Wavenumbers are harmonic unless they're called anharmonic, and are for each element's commonest isotope. Whether a mode shows in infrared absorption or Raman scattering isn't calculated. A light atom's force constants and own wavenumbers are with every other atom held, along its three principal axes, and aren't lines of a spectrum. Its quartiles are those of the wavenumbers among which its kinetic energy along that axis is shared once all atoms move. Inside the host's bands these are rough, since they rest mostly on the perfect crystal's force constants, and are no sharp lines. A small v is a vacancy.", "notes": ["A smaller cell, of 96 sites, was tried first and given up. A light atom's bond came out 0.9% off the search's."], "structure_in_r²SCAN": {"shape": "One H lies between the sites, with 1 Si at 1.45 Å. One F lies 0.75 Å from a 3-fold site of O, with 1 H at 2.02 Å, 1 Si at 2.12 Å, 2 Hf at 2.17 to 2.24 Å and 7 O at 2.34 to 2.74 Å. Those two atoms are 2.02 Å apart.", "point_group": "C1", "atoms_Å": {"H#1": "0.000 0.000 0.000", "F#2": "0.191 1.741 -1.002", "Si#3": "-1.102 0.850 0.418", "Hf#4": "2.246 1.074 -1.182", "Hf#5": "-1.118 1.097 -2.704", "O#6": "0.978 1.003 -3.084", "O#7": "-1.228 3.181 -2.314", "O#8": "-2.216 1.016 -0.773", "O#9": "2.284 3.144 -1.588", "O#10": "-1.032 2.169 1.399", "O#11": "-1.486 -0.209 1.620"}, "largest_force_left_eV/Å": 0.008}, "electrons_in_r²SCAN": {"net_spin_μB": 0, "least_gap_within_one_spin_at_the_k_point_eV": 5.27, "energies_of_other_net_spins_above_it_unrelaxed_with_96_sites_and_one_k_point_eV": {"2 μB": 5.6}}, "top_of_the_host's_phonon_bands_in_r²SCAN": "1117 cm⁻¹, from the force constants of a perfect cell of 180 sites. Those lack the long-range field of the longest longitudinal optical waves, which may lie higher, or in a gap. Without that field a gap among the optical bands can also close, and a mode in it then isn't listed.", "local_modes": [{"r²SCAN_wavenumber_cm⁻¹": 2357, "degeneracy": 1, "lies": "111% above the host's phonon bands", "motion": "It mainly stretches Si#3–H#1.", "shares_of_its_kinetic_energy": {"H#1": 0.97, "Si#3": 0.03}, "moves_for_a_longest_of_1": {"H#1": "0.78 -0.56 -0.30"}, "changes_of_bonds_with_those_moves": {"H#1–Si#3": 1.03, "H#1–F#2": 0.26}, "direction_of_H#1's_move": "73° from the c axis", "isotopes_in_r²SCAN": [{"change": "D in place of H at H#1", "wavenumber_cm⁻¹": 1695, "shift_cm⁻¹": -662.1, "ratio_of_H's_to_D's": 1.391}, {"change": "³⁰Si in place of ²⁸Si at Si#3", "wavenumber_cm⁻¹": 2354, "shift_cm⁻¹": -2.4}], "anharmonic_in_r²SCAN": {"fundamental_cm⁻¹": 2297, "change_from_the_harmonic_%": -2.5, "first_overtone_cm⁻¹": 4535, "fundamental_with_D_cm⁻¹": 1663, "ratio_of_H's_to_D's": 1.381, "change_in_Si#3–H#1_in_Å_and_energy_in_eV": ["-0.308 1.542", "-0.154 0.299", "0.000 0.000", "0.154 0.191", "0.308 0.627", "0.463 1.181"]}, "by_method_with_96_sites_and_one_k_point_cm⁻¹": {"r²SCAN": 2366, "HSE06": 2382, "PBEsol": 2213, "RPBE": 2292}, "methods'_range_as_%_of_their_mean": 7.3}, {"r²SCAN_wavenumber_cm⁻¹": 1391, "degeneracy": 1, "lies": "25% above the host's phonon bands", "motion": "H#1 moves across its bond to Si#3: a bend, or wag.", "shares_of_its_kinetic_energy": {"H#1": 0.96, "F#2": 0.02, "O#11": 0.02}, "moves_for_a_longest_of_1": {"H#1": "-0.28 -0.72 0.63"}, "changes_of_bonds_with_those_moves": {"H#1–F#2": 1.0}, "direction_of_H#1's_move": "51° from the c axis", "isotopes_in_r²SCAN": [{"change": "D in place of H at H#1", "no_value": "It then mixes with other modes, or no longer counts as local."}], "by_method_with_96_sites_and_one_k_point_cm⁻¹": {"r²SCAN": 1391, "HSE06": 1386, "PBEsol": 1313, "RPBE": 1350}, "methods'_range_as_%_of_their_mean": 5.7}, {"r²SCAN_wavenumber_cm⁻¹": 854, "degeneracy": 1, "lies": "in the gap between the host's phonon bands, from 681 to 877 cm⁻¹", "motion": "It's mostly a motion of other atoms, with under a tenth of its kinetic energy on H#1 and F#2.", "shares_of_its_kinetic_energy": {"Si#3": 0.24, "O#11": 0.23, "O#10": 0.15, "H#1": 0.1}, "moves_for_a_longest_of_1": {"H#1": "-0.68 -0.44 -0.58", "Si#3": "0.11 0.27 0.06", "O#8": "-0.03 -0.03 -0.05", "O#10": "-0.03 -0.26 -0.17", "O#11": "-0.11 -0.29 0.24"}, "changes_of_bonds_with_those_moves": {"H#1–F#2": 0.18, "F#2–Si#3": -0.12}, "isotopes_in_r²SCAN": [{"change": "D in place of H at H#1", "wavenumber_cm⁻¹": 845, "shift_cm⁻¹": -8.2, "ratio_of_H's_to_D's": 1.01}], "by_method_with_96_sites_and_one_k_point_cm⁻¹": {"r²SCAN": 852, "HSE06": 854, "PBEsol": 813, "RPBE": 828}, "methods'_range_as_%_of_their_mean": 4.9}, {"r²SCAN_wavenumber_cm⁻¹": 809, "degeneracy": 1, "lies": "in the gap between the host's phonon bands, from 681 to 877 cm⁻¹", "motion": "H#1 moves across its bond to Si#3: a bend, or wag.", "shares_of_its_kinetic_energy": {"H#1": 0.62, "O#10": 0.1, "Si#3": 0.08, "O#11": 0.07, "O#8": 0.04}, "moves_for_a_longest_of_1": {"H#1": "0.55 0.38 0.75", "Si#3": "-0.01 0.02 -0.06", "O#8": "-0.06 0.03 -0.01", "O#10": "0.02 -0.09 -0.04", "O#11": "0.01 -0.01 0.08"}, "direction_of_H#1's_move": "42° from the c axis", "isotopes_in_r²SCAN": [{"change": "D in place of H at H#1", "no_value": "It then mixes with other modes, or no longer counts as local."}]}], "light_atoms_in_r²SCAN": [{"atom": "H#1", "neighbours_Å": {"Si#3": 1.453}, "principal_axes": [{"axis": "-0.78 0.56 0.30", "force_constant_eV/Å²": 20.0, "own_wavenumber_cm⁻¹": 2320, "quartiles_cm⁻¹": [2360, 2360, 2360]}, {"axis": "-0.28 -0.72 0.63", "force_constant_eV/Å²": 6.9, "own_wavenumber_cm⁻¹": 1364, "quartiles_cm⁻¹": [1390, 1390, 1390]}, {"axis": "0.56 0.41 0.72", "force_constant_eV/Å²": 2.02, "own_wavenumber_cm⁻¹": 739, "quartiles_cm⁻¹": [810, 810, 810]}], "harmonic_zero_point_energy_saved_by_D_meV": 78}, {"atom": "F#2", "neighbours_Å": {"H#1": 2.018, "Si#3": 2.117, "Hf#4": 2.168, "Hf#5": 2.241, "O#6": 2.344, "O#7": 2.41, "O#8": 2.524, "O#9": 2.587}, "principal_axes": [{"axis": "0.45 -0.70 0.56", "force_constant_eV/Å²": 10.9, "own_wavenumber_cm⁻¹": 394, "quartiles_cm⁻¹": [220, 310, 410]}, {"axis": "0.86 0.18 -0.48", "force_constant_eV/Å²": 9.98, "own_wavenumber_cm⁻¹": 378, "quartiles_cm⁻¹": [250, 320, 410]}, {"axis": "-0.23 -0.69 -0.68", "force_constant_eV/Å²": 7.2, "own_wavenumber_cm⁻¹": 321, "quartiles_cm⁻¹": [230, 280, 360]}]}], "bonds_by_method_with_96_sites_and_one_k_point_Å": {"H#1–Si#3": {"r²SCAN": 1.452, "HSE06": 1.452, "PBEsol": 1.481, "RPBE": 1.466}, "F#2–H#1": {"r²SCAN": 2.017, "HSE06": 2.011, "PBEsol": 2.041, "RPBE": 2.041}}, "host_crystal": {"primitive_cell_Å": ["3.2906 3.2906 2.9854", "-3.2906 -3.2906 2.9854", "3.2906 -3.2906 -2.9854"], "supercell_matrices": {"180 sites": [[3, 1, 1], [-1, 0, 2], [-2, -3, -2]], "96 sites": [[-2, 0, 0], [0, 0, -2], [-2, -2, -2]]}}, "run_times": ["r²SCAN relaxation, force constants and local modes, in VASP, in the small cell (97 atoms): 3,426 s on 16 vCPUs (Intel Xeon).", "r²SCAN relaxation, force constants and local modes, in VASP, in the main cell (181 atoms): 12,572 s on 32 vCPUs (Intel Xeon).", "r²SCAN relaxation and displacements, in VASP, in the small cell (97 atoms): 932 s on 16 vCPUs (AMD EPYC).", "HSE06 relaxation and displacements, in VASP, in the small cell (97 atoms): 4,035 s on 32 vCPUs (AMD EPYC).", "PBEsol relaxation and displacements, in VASP, in the small cell (97 atoms): 727 s on 16 vCPUs (Intel Xeon).", "RPBE relaxation and displacements, in VASP, in the small cell (97 atoms): 1,413 s on 16 vCPUs (Intel Xeon).", "r²SCAN single point at another spin, in VASP, in the small cell (97 atoms): 374 s on 16 vCPUs (AMD EPYC)."]}